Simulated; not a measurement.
{"formula": "ScAsO4·H2O", "space_group": "P-1", "property": "effective masses", "method": {"name": "r²SCAN without spin–orbit coupling or phonons, as the bare bands' conductivity masses, averaged over each edge's carriers at 300 K", "program": "The DFT code and BoltzTraP2 26.3.1", "known_error": "We have no test on bands as narrow as its holes', whose masses depend strongly on the functional, and whose real carriers often hop as small polarons, while in our tests the electrons' masses of 12 semiconductors were 8% off HSE06's."}, "notes": ["A carrier's mass is the harmonic mean over directions.", "The distance to the next band is the least at one k-point, among the states within 0.1 eV of the edge.", "Coordinates of k are in the reciprocal axes of the conventional cell.", "The remaining notes are on the crystal's structure and ground state.", "The gap in r²SCAN is typically 20 to 30% too narrow, by our tests."], "caution": "Some of these results are doubtful; see the notes after them.", "structure": {"cell": {"a": 5.614, "b": 5.67, "c": 6.797, "alpha": 98.77, "beta": 94.41, "gamma": 107.71}, "sites": [["Sc", "2i", 0.1389, 0.2271, 0.2112], ["H", "2i", 0.3934, 0.8511, 0.2138], ["H", "2i", 0.4178, 0.8834, 0.8053], ["As", "2i", 0.2381, 0.3786, 0.7442], ["O", "2i", 0.1241, 0.1475, 0.8793], ["O", "2i", 0.1179, 0.2679, 0.5049], ["O", "2i", 0.1546, 0.6305, 0.8354], ["O", "2i", 0.4139, 0.0305, 0.227], ["O", "2i", 0.4444, 0.5445, 0.2234]], "relaxed_in": "r²SCAN", "starting_structure": "a guess, made by putting other elements into another crystal's structure, and relaxing or resizing it with learned potentials"}, "values": {"electron_mass_mₑ": 2.4, "electron_masses_by_direction_mₑ": {"at 6° from [111]": 1.6, "at 22° from [01−1]": 2.5, "at 24° from [10−1]": 4.2}, "electron_density_of_states_mass_mₑ": 2.4, "effective_density_of_conduction_states_at_300_K_per_cm3": 9.4e+19, "conduction_bottom_at": "zone-boundary point k = (0.5, 0, −0.5)", "distance_to_the_next_conduction_band_eV": 0.31, "hole_mass_mₑ": 7.3, "hole_masses_by_direction_mₑ": {"along c": 4.4, "at 13° from [110]": 7.5, "at 8° from [1−10]": 19}, "hole_density_of_states_mass_mₑ": 12, "effective_density_of_valence_states_at_300_K_per_cm3": 1e+21, "valence_top_at": "near k = (0.38, 0.29, −0.44)", "distance_to_the_next_valence_band_eV": 0.01}, "ground_state": {"method": "r²SCAN", "program": "dft", "energy_above_hull_meV_per_atom": 0, "magnetic_order": "none"}, "notes_on_the_results": {"notes": ["HSE06 puts the valence top at zone-boundary point k = (0, 0.5, −0.5), so the holes' masses may differ from these."]}, "run_times": {"this_property": ["r²SCAN single point with band energies, 5 runs (18 atoms, 48 k-points): from 7 s (bands at 146 k-points) to 21 s (bands at 303 k-points) on 16 vCPUs, summing to 59 s.", "r²SCAN single point with band energies (18 atoms, 48 k-points, bands at 1 k-point): 11 s on 4 vCPUs (Intel Xeon).", "BoltzTraP2, band interpolation and Boltzmann transport (18 atoms, 7 bands, 473 irreducible k-points): 8 s on 4 vCPUs (AMD EPYC).", "Together these used 17 vCPU-minutes."]}}